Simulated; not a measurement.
{"series": "Single impacts of F on bare W(110), along the normal, aimed at point 1 of an evenly scattered sequence", "what_changes": "the impact's energy", "about": "These values are gathered from the members' own records, and the series may have further members that aren't given here. A pair of members is compared in the methods that have both. The methods disagree on it if two put it in opposite orders, each by more than any stated margin, and it's otherwise too close to tell if one is within that margin. Signs are counted likewise. A percentage is null where the mean size is within the margin. Agreement between methods doesn't show that they're right.", "quantities": [{"quantity": "the share of its energy that the projectile takes away, in %", "methods_and_checks": ["Each value is from one trajectory of a neutral atom into a slab at rest, by Born–Oppenheimer dynamics in VASP in the functional that is named. It hasn't been checked against measurements. The periodic cells are small, which can change what leaves and the damage. Such cells were tested against much larger ones with Ar, on a learned potential. Where either cell lost an atom off its top, both lost as many in about 70%. The counts of broken bonds differed by 28% of their mean. Bonds are judged by distance."], "members": [{"member": "5 eV", "note": "In r²SCAN: The F is reflected, and keeps 1.90 eV (38.1% of its energy). Nothing else leaves within 239 fs. No bond is left broken or new.", "r²SCAN": 38.1}, {"member": "25 eV", "note": "In r²SCAN: The F is reflected, and keeps 17.71 eV (70.8% of its energy). Nothing else leaves within 145 fs. No bond is left broken or new.", "r²SCAN": 70.8}]}, {"quantity": "the projectile's greatest depth beneath the host's highest atom, in Å", "methods_and_checks": ["Each value is from one trajectory of a neutral atom into a slab at rest, by Born–Oppenheimer dynamics in VASP in the functional that is named. It hasn't been checked against measurements."], "members": [{"member": "5 eV", "r²SCAN": -1.11}, {"member": "25 eV", "r²SCAN": -0.68}]}, {"quantity": "the greatest kinetic energy of any of the slab's atoms, in eV", "methods_and_checks": ["Each value is from one trajectory of a neutral atom into a slab at rest, by Born–Oppenheimer dynamics in VASP in the functional that is named. It hasn't been checked against measurements."], "members": [{"member": "5 eV", "r²SCAN": 1.55}, {"member": "25 eV", "r²SCAN": 4.43}]}, {"quantity": "the potential energy at the step with the greatest force on the projectile, in eV", "methods_and_checks": ["Single points in VASP on structures from one r²SCAN trajectory for each member, counted from the slab at rest and the projectile far away. All the methods share those structures, and what an impact leaves is partly chance, so their agreement doesn't make a jump between members a trend. No such energy has been checked against a measurement."], "members": [{"member": "5 eV", "r²SCAN": 2.43, "r²SCAN+rVV10": 2.32, "PBEsol": 1.88, "RPBE": 3.12}, {"member": "25 eV", "r²SCAN": 12.69, "r²SCAN+rVV10": 12.57, "PBEsol": 11.99, "RPBE": 13.54}], "agreement": {"margin": 0.2, "all methods": {"on_each_member's_sign": {"agree": 2, "disagree": 0}, "on_each_pair's_order": {"agree": 1, "disagree": 0}}, "r²SCAN+rVV10 against r²SCAN": {"on_each_member's_sign": {"agree": 2, "disagree": 0}, "on_each_pair's_order": {"agree": 1, "disagree": 0}, "mean_difference": -0.115, "mean_absolute_difference_as_percent_of_the_mean_size": 1.5, "mean_absolute_difference_in_changes_between_members_as_percent_of_their_mean_size": 0.1}, "PBEsol against r²SCAN": {"on_each_member's_sign": {"agree": 2, "disagree": 0}, "on_each_pair's_order": {"agree": 1, "disagree": 0}, "mean_difference": -0.625, "mean_absolute_difference_as_percent_of_the_mean_size": 8.3, "mean_absolute_difference_in_changes_between_members_as_percent_of_their_mean_size": 1.5}, "RPBE against r²SCAN": {"on_each_member's_sign": {"agree": 2, "disagree": 0}, "on_each_pair's_order": {"agree": 1, "disagree": 0}, "mean_difference": 0.77, "mean_absolute_difference_as_percent_of_the_mean_size": 10.2, "mean_absolute_difference_in_changes_between_members_as_percent_of_their_mean_size": 1.6}}}]}